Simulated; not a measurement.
{"formula": "MnTaTe5", "space_group": "Cmcm", "property": "Bader charges", "method": {"name": "r²SCAN+rVV10, with Bader's analysis of the density", "program": "our DFT code", "known_error": "In our tests on over 100 crystals, our DFT code's and VASP's mean charges of an element differed by 0.01 e in the median, and by about 0.3 e at most, in perchlorates, where our DFT code's match a calculation with all the electrons."}, "notes": ["Sites are numbered by element in the order of the structure's list, and are given only where an element's atoms differ by 0.05 e or more.", "A Bader charge is not an oxidation state: in a salt it's usually smaller, and in an alloy it also counts how the atoms share the space.", "Our own script averages the atoms' charges, and gives any maximum of the density on a bond between two like atoms of a non-metal or metalloid to those atoms.", "Electrons between the atoms, as in an electride, count as an atom's unless the density has a maximum there.", "The values leave out spin–orbit coupling.", "The remaining notes are on the crystal's structure and ground state.", "A non-collinear magnetic order, of which none was calculated, may be lower.", "r²SCAN+rVV10 can give a metal moments that are too large, or that the real one lacks, and can choose the wrong order."], "values": {"mean_charges_e": {"Mn": 0.79, "Ta": 1.41, "Te": -0.44}, "charges_of_unlike_sites_e": {"Te1": -0.38, "Te2": -0.51, "Te3": -0.4}, "mean_basin_volumes_Å3": {"Mn": 12.4, "Ta": 15.0, "Te": 33.8}}, "structure": {"cell": {"a": 3.706, "b": 13.673, "c": 15.487}, "sites": [["Mn", "4a", 0, 0, 0], ["Ta", "4c", 0, 0.4881, 0.25], ["Te", "4c", 0, 0.8325, 0.25], ["Te", "8f", 0, 0.1, 0.148], ["Te", "8f", 0, 0.3863, 0.0786]], "relaxed_in": "r²SCAN+rVV10", "starting_structure": "a guess, made by putting other elements into another crystal's structure, and relaxing or resizing it with learned potentials"}, "ground_state": {"method": "r²SCAN+rVV10", "program": "our DFT code", "energy_above_hull_meV_per_atom": 22, "magnetic_order": "antiferromagnetic"}, "run_times": {"this_property": ["Our DFT code, r²SCAN+rVV10 single point with Bader charges (28 atoms, 126 k-points, spin-polarised): 2.6 min on 16 vCPUs (AMD EPYC)."]}}